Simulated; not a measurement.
{"property": "binding of a point defect to a dislocation", "host": "Al", "host_structure": "fcc", "dislocation": "1/2⟨110⟩ 60° dislocation", "burgers_vector": "1/2⟨110⟩, 2.84 Å long", "line": "⟨110⟩", "glide_plane": "{111}", "defect": "Re in place of Al", "series": ["Substitutes for Al, and its vacancy, at the 1/2⟨110⟩ 60° dislocation in Al, by defect", "Re in place of Al at the dislocations of Al, by dislocation", "Substitutional Re at the 1/2⟨110⟩ 60° dislocation in fcc elements, by host"], "definition": "The defect's energy in the perfect crystal less that at its best place found at the core, each over the same cell without it, so that a positive value means attraction. The defect is defined by the atoms added and removed, and may take any shape.", "cell": "A periodic cell of 630 atoms, 8.5 Å long along the line, has two straight dislocations of opposite sign. Each lies 24 Å from the nearest other, and the cell was strained to cancel its mean normal stresses across the line, which leaves shear stresses of up to 0.4 GPa. Like dislocations repeat every 43 Å on a glide plane, which makes a split or spread core narrower than a lone one. One dislocation takes the defect.", "method": "Plane-wave PAW DFT in our DFT code, at 0 K, with no vibrations or spin–orbit coupling. Every run has a cutoff of 330 eV (the middle of its fade, and below the program's default for many elements) and Gaussian smearing of 0.25 eV. PBEsol relaxed the structures, at its own lattice. The values in r²SCAN and RPBE are single points on those, scaled to each one's own volume. Each supercell's energy follows our DFT code's search for lower electronic states, magnetic ones included. The reference is a perfect supercell of 243 atoms with the same length along the line. Forces are under 0.02 eV/Å, with the atoms over 11 Å across the line from the defect held, on a 1×1×2 k-mesh that is shifted by a quarter step. Half-shifted meshes of 2×2×7 and 3×3×7 in the two cells, run from the same moments with no new search, change PBEsol's binding by +0.09 eV, which is added to each method's value. They also decide between places within 0.08 eV.", "search": "At the core the learned potential PET-MAD made 39 relaxations, from unlike sites and from random leaps. DFT relaxed 5 structures: the lowest of those and some sites picked for their strain or bonding. The perfect crystal was searched likewise, with 1 in DFT.", "known_errors": "This kind of calculation narrowly missed its check against measurements. r²SCAN gave 9 of 13 bindings within a factor of 1.5 (median error 18%), while H in Al, N in Fe, O in Ta and Ag in Al were 36 to 70% too weak. Differences between like cases had 13 of 16 signs right, but a median error of 53%, where 50% was allowed. That covers only the hosts Al, Fe, Ni, Cu, Ag, Ta and W. In a test with embedded-atom potentials, this cell bound a vacancy 15% more strongly in Al and 26% more strongly in Cu than a cell over twice as wide. In 5 DFT repeats, a line at least half as long again changed the binding by 0.015 eV (3%) on average. In 11 random cases, a search twice as wide and from another seed changed none by over 0.03 eV (3%). On nine bindings in Al, Cu, Mo and W, eight of them in smaller cells, r²SCAN in VASP differed by 0.012 eV (2%) on average, and by at most 0.035 eV (9%). On 27 in Al, Nb and Ta it differed by 0.029 eV (4%) on average, and most for Fe, whose moments differed too: by 0.12 eV (14%) in Ta, and by 0.23 eV in Nb, where our DFT code found no binding. In 58 tests of r²SCAN, PBEsol and RPBE on small cells, these settings gave forces within 0.5% of those at 600 eV with the default cores.", "binding_energy_eV": {"PBEsol": 0.13, "r²SCAN": 0.08, "RPBE": 0.14}, "agreement": "All find attraction. They span 0.06 eV, or 51% of their mean size.", "by_place": {"about": "PBEsol's binding at each unlike place that it relaxed, on the relaxations' mesh, plus the finer meshes' change of the best place's binding. So the other rows can be 0.1 eV off.", "columns": ["x from the core's middle (Å)", "y", "the clean site's volume (% over the crystal's)", "nearest atoms", "binding (eV)"], "rows": [[-2.6, -1.1, -2.3, "11 Al at 2.63–2.77 Å", 0.13], [-0.2, -1.2, -1.8, "11 Al at 2.62–2.77 Å", 0.06], [6.2, -12.6, -0.1, "12 Al at 2.74–2.77 Å", 0.04, "between the dislocations"], [-1.9, -3.4, -2.6, "12 Al at 2.69–2.82 Å", 0.02], [-3.0, 1.4, 8.2, "12 Al at 2.67–2.91 Å", -0.38]]}, "structures_in_PBEsol": {"about": "Of the main states. Atoms are given in Å from the guest, with z along the line, and at the core y normal to {111}. The crystal's nearest neighbours are 2.84 Å apart. A Löwdin charge depends on its basis, and suits only a comparison of the two places.", "clean_core": {"atoms_unlike_the_crystal's_by_common_neighbour_analysis_in_2.84_ang_of_line": {"hcp": 4, "other": 4}}, "at_the_core": {"ang_from_the_core's_middle": 2.8, "side": "the extra half-plane's (compressed)", "clean_site's_Voronoi_volume_percent_over_the_crystal's": -2.3, "nearest_atoms": "11 Al at 2.63–2.77 Å", "ang_off_its_site": 0.1, "host_atoms_that_moved_over_0.3_bonds": 0, "Lowdin_charge_e": 0.05, "moment_added_to_the_cell_muB": 0.0, "atoms": ["Re 0.00 0.00 0.00", "Al 2.26 0.15 1.34", "Al -2.26 0.27 -1.33", "Al 2.26 0.16 -1.37", "Al -1.62 -2.12 -0.03", "Al -2.26 0.24 1.41", "Al 0.04 2.35 -1.29", "Al 0.75 -2.22 1.31", "Al 0.74 -2.21 -1.44", "Al 0.04 2.34 1.44", "Al -0.02 0.03 -2.76", "Al -0.01 -0.01 2.77", "Al -2.71 2.63 0.12", "Al 2.96 2.52 0.14", "Al 3.16 -2.29 -0.14", "Al -1.66 -2.23 2.82", "Al -1.66 -2.23 -2.90"]}, "in_the_perfect_crystal": {"nearest_atoms": "12 Al at 2.75–2.77 Å", "ang_off_its_site": 0.0, "host_atoms_that_moved_over_0.3_bonds": 0, "Lowdin_charge_e": 0.1, "moment_added_to_the_cell_muB": 0.0, "atoms": ["Re 0.00 0.00 0.00", "Al -2.38 0.00 1.38", "Al 2.38 0.00 -1.38", "Al 1.59 2.25 0.00", "Al -1.59 -2.25 0.00", "Al -0.79 2.25 -1.39", "Al 0.79 -2.25 1.39", "Al 2.39 0.01 1.38", "Al -2.39 -0.01 -1.38", "Al -0.79 2.25 1.39", "Al 0.79 -2.25 -1.39", "Al 0.00 0.00 2.77", "Al 0.00 0.00 -2.77", "Al 1.66 2.34 -2.86", "Al -1.66 -2.34 2.86", "Al -1.66 -2.34 -2.86", "Al 1.66 2.34 2.86", "Al -3.32 2.34 0.00", "Al 3.32 -2.34 0.00"]}}, "run_times": ["PBEsol relaxation of the host alone in the dipole's cell, with a search for lower electronic states, in our DFT code (630 atoms): 513 s on 32 vCPUs (AMD EPYC).", "a search of a defect's sites and shapes, with the learned potential PET-MAD, 2 runs (243 to 630 atoms): 102 to 150 s each on 16 vCPUs (AMD EPYC, Intel Xeon).", "PBEsol relaxation of the defect in the dipole's cell, with a search for lower electronic states, in our DFT code, 5 runs (630 atoms): 39 to 43 s each on one H100.", "PBEsol single point of the host alone in the dipole's cell, on a finer mesh, in our DFT code (630 atoms): 22 s on one H100.", "PBEsol single point of the defect in the dipole's cell, on a finer mesh, in our DFT code, 2 runs (630 atoms): 26 s each on one H100.", "r²SCAN single point of the defect in the dipole's cell, with a search for lower electronic states, in our DFT code (630 atoms): 45 s on one H100.", "r²SCAN single point of the host alone in the dipole's cell, with a search for lower electronic states, in our DFT code (630 atoms): 591 s on 32 vCPUs (AMD EPYC).", "RPBE single point of the defect in the dipole's cell, with a search for lower electronic states, in our DFT code (630 atoms): 32 s on one H100.", "RPBE single point of the host alone in the dipole's cell, with a search for lower electronic states, in our DFT code (630 atoms): 409 s on 32 vCPUs (AMD EPYC).", "PBEsol relaxation of the host alone in the perfect supercell, with a search for lower electronic states, in our DFT code (243 atoms): 136 s on 8 vCPUs (AMD EPYC).", "PBEsol relaxation of the defect in the perfect supercell, with a search for lower electronic states, in our DFT code (243 atoms): 12 s on one H100.", "PBEsol single point of the host alone in the perfect supercell, on a finer mesh, in our DFT code (243 atoms): 67 s on 32 vCPUs (AMD EPYC).", "PBEsol single point of the defect in the perfect supercell, on a finer mesh, in our DFT code (243 atoms): 12 s on one H100.", "r²SCAN single point of the defect in the perfect supercell, with a search for lower electronic states, in our DFT code (243 atoms): 13 s on one H100.", "r²SCAN single point of the host alone in the perfect supercell, with a search for lower electronic states, in our DFT code (243 atoms): 176 s on 8 vCPUs (AMD EPYC).", "RPBE single point of the defect in the perfect supercell, with a search for lower electronic states, in our DFT code (243 atoms): 10 s on one H100.", "RPBE single point of the host alone in the perfect supercell, with a search for lower electronic states, in our DFT code (243 atoms): 156 s on 8 vCPUs (AMD EPYC)."]}